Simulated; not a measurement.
{"material": "Pm-3m NbIr₃(111) on P4₂/mnm ZnF₂(101)", "family": "metals on semiconductors and insulators", "design": {"substrate": "ZnF2", "film": "NbIr3", "fit": 1}, "method": "One abrupt interface between two stoichiometric slabs in vacuum, at 0 K, with the film strained to the substrate. Indices are on the axes of each space group's standard setting. Each crystal was relaxed beforehand in r²SCAN+rVV10 in VASP. The learned potential PET-MAD ranked its faces and endings, and with D3 chose the arrangement, and but for magnetic metals and some other magnets set the film's thinning and inner displacements and each slab's far face, which DFT holds as they are. r²SCAN+rVV10 in our DFT code (PAW, 480 eV, dipole correction) relaxed up to 6 Å on each side of the interface, and the same atoms of each slab alone, for up to three pairs of endings. The values are those of the pair with the highest work of separation less the cost of its two cuts, which is the potential's less what the bare slabs gain in DFT. Band edges are those of the unstrained bulk crystals in HSE06, plus any spin–orbit shift from r²SCAN in VASP, lined up by the atoms' potentials in each slab's middle, and followed to the interface along any field there.", "check_against_measurements": {"summary": "The barriers were compared with published measurements on 249 pairs, whatever face was measured and with a pair's two barriers related by its measured gap, and were 0.45 eV off for electrons and 0.53 for holes (root mean square), with the largest misses on wide gaps. Their differences between two substrates under one metal beat predicting none, though for electrons only narrowly without the gaps of over 5 eV, but those between two metals on one substrate didn't: they were 0.44 eV off against 0.38, though 70% of those measured at 0.2 eV or more had the right sign. The works were compared with those of 62 pairs, mostly from liquid drops on ceramics or glass and then raised by 28% (the median by which the solid metals' calculated surface energies exceed their liquids' measured surface tensions), and were 0.76 J/m² too high on average, most of all on nitrides, SiC and diamond, and their differences were worse than predicting none (1.04 against 0.54 J/m²). The dipole is unchecked. Where two metals' barriers were calculated to differ by 0.65 eV or more, the measured difference was typically a third of that, so a ranking of metals is the calculation's, and may not hold in real contacts. The 25 electron barriers that were calculated at 0.6 eV or less, with 1.5 eV or more for holes, were 0.5 eV too low on average. About a fifth of the library was added after this comparison: most of its magnets, ordered alloys and semimetals, every crystal of over 24 atoms, and those with Pr, Nd or a noble gas. Eleven electron barriers with those metals, seven of them Cr's, were then 0.77 eV off, or 0.43 without Cr on BN, which was 2.2 eV too low. Three more were stopped unfinished.", "properties": {"electron barrier": {"bar": "missed, with an error in a change of substrate of 0.63 eV, against a bar of 0.40 and 1.31 for predicting no change", "least_change_taken_as_resolved": "0.65 eV"}, "hole barrier": {"bar": "missed, with an error in a change of substrate of 0.80 eV, against a bar of 0.40 and 1.71 for predicting no change", "least_change_taken_as_resolved": "0.8 eV"}}, "failed": {"a barrier's change between two metals on one substrate": "an error of 0.44 eV, against a bar of 0.40 and 0.38 for predicting no change", "work of separation": "an error in a change of 1.04 J/m², against a bar of 0.45 and 0.54 for predicting no change"}}, "known_limit": "Against measurements of liquid metals on crystals with a gap, this method's works of separation did worse than predicting no change. They are those of ideal, clean faces, and can be many times the measured ones, above all on diamond, SiC and nitrides.", "warnings": ["Nothing tests how far the two crystals would react in time, or whether this interface could be grown. Other faces, endings or oxygen contents can give very different values."], "substrate": {"formula": "ZnF2", "space_group": "P4_2/mnm", "lattice_lengths_A": [4.683, 4.683, 3.132], "face": "(101)", "cells_in_the_ending": 1, "outer_planes_before_relaxing": "F₂, Zn₂ at 0.8 Å, F₂ at 1.6 Å, F₂ at 2.6 Å", "on_the_relaxed_bare_face": "each element's outermost atom lies at a depth of 0.0 Å for F and 0.8 Å for Zn", "hse06_gap_eV": 6.15, "r2scan_rvv10_gap_without_spin_orbit_coupling_eV": 4.2, "spin_orbit_coupling_included": true, "bare_ionisation_energy_eV": 9.84, "bare_electron_affinity_eV": 3.69}, "film": {"formula": "NbIr3", "space_group": "Pm-3m", "lattice_lengths_A": [3.888, 3.888, 3.888], "face": "(111)", "cells_in_the_ending": 1, "outer_planes_before_relaxing": "NbIr₃, NbIr₃ at 2.2 Å", "on_the_relaxed_bare_face": "each element's outermost atom lies at a depth of 0.0 Å for Nb and 0.0 Å for Ir", "note": "The lattice lengths are the unstrained crystal's, and the bare levels the strained film's.", "bare_work_function_eV": 5.31}, "fit": "2 cells of NbIr₃(111) on 2 of ZnF₂(101), with [10-1] along [10-1], in 52.8 Å² and 132 atoms; the film is strained by +2.5% and −1.7% in the plane and +0.0% along its normal", "values": {"electron_barrier_eV": 2.32, "hole_barrier_eV": 3.84, "work_of_separation_J_per_m2": 1.5, "shortest_distance_across_A": 2.06, "interface_dipole_eV": -0.7}, "standard_errors": {}, "definitions": {"electron_barrier_eV": "The substrate's conduction edge less the Fermi level.", "hole_barrier_eV": "The Fermi level less the substrate's valence edge.", "work_of_separation_J_per_m2": "The energy to part the interface into two relaxed slabs, with the film still strained.", "shortest_distance_across_A": "The shortest distance between an atom of the substrate and one of the film.", "interface_dipole_eV": "How far joining raises the film's levels against the substrate's, from where a common vacuum level puts them."}, "search": ["the learned potential PET-MAD, with D3's dispersion, relaxed 32 placings, and has a work of separation of 1.55 J/m² for this one", "ZnF₂ ends, before relaxing and in one cell of its face, in F₂, Zn₂ at 0.8 Å, F₂ at 1.6 Å, F₂ at 2.6 Å", "NbIr₃ ends, before relaxing and in one cell of its face, in NbIr₃, NbIr₃ at 2.2 Å"], "other_endings": [], "bonding": "shortest distance across 2.06 Å (Nb–F, the film's atom first); contacts within 1.17 times their covalent radii and 0.7 Å of both atoms' shortest: Nb–F 3.8 per nm² at 2.06–2.07 Å, Ir–F 3.8 per nm² at 2.18–2.20 Å, Ir–Zn 7.6 per nm² at 2.65–3.06 Å", "structure": {"cell_A": [[0.0, 5.634, 0.0], [-9.366, 0.0, 0.0], [0.0, 0.0, 43.2]], "symbols": "F F Zn Zn F F F F Zn Zn F F F F Zn Zn F F F F Zn Zn F F F F Zn Zn F F F F Zn Zn F F F F Zn Zn F F F F Zn Zn F F F F Zn Zn F F F F Zn Zn F F F F Zn Zn F F F F Zn Zn F F F F Zn Zn F F F F Zn Zn F F Nb Ir Ir Ir Nb Ir Ir Ir Nb Ir Ir Ir Nb Ir Ir Ir Nb Ir Ir Ir Nb Ir Ir Ir Nb Ir Ir Ir Nb Ir Ir Ir Nb Ir Ir Ir Nb Ir Ir Ir Nb Ir Ir Ir Nb Ir Ir Ir", "substrate_atoms": 84, "positions_from_the_learned_potential_A": [[-3.29, 3.61, 6.54], [-3.74, 0.8, 6.54], [-4.54, 4.87, 7.33], [-2.49, 2.05, 7.32], [-1.41, 0.37, 8.0], [-0.93, 3.18, 8.0], [-3.26, 1.88, 9.17], [-3.77, 4.7, 9.17], [-4.72, 3.05, 9.86], [-2.31, 0.24, 9.86], [-1.42, 4.24, 10.66], [-0.92, 1.42, 10.66], [-3.26, 0.15, 11.69], [-3.76, 2.97, 11.69], [-4.68, 1.33, 12.48], [-2.34, 4.15, 12.48], [-1.42, 2.51, 13.26], [-0.92, 5.33, 13.26], [-3.26, 4.04, 14.29], [-3.76, 1.23, 14.29], [-4.68, 5.22, 15.08], [-2.34, 2.41, 15.08], [-1.42, 0.77, 15.87], [-0.92, 3.59, 15.87], [-3.26, 2.3, 16.9], [-3.76, 5.12, 16.9], [-4.68, 3.48, 17.68], [-2.34, 0.67, 17.68], [-1.42, 4.66, 18.47], [-0.92, 1.84, 18.47], [-3.23, 0.57, 19.54], [-3.8, 3.39, 19.55], [-4.74, 1.72, 20.26], [-2.29, 4.53, 20.26], [-1.48, 2.86, 21.11], [-0.83, 0.05, 21.08], [-3.15, 4.51, 22.12], [-3.82, 1.69, 22.09], [-4.52, 0.0, 22.88], [-2.49, 2.8, 22.95], [-1.39, 1.17, 23.45], [-0.94, 4.03, 23.49], [-7.97, 3.61, 6.54], [-8.43, 0.8, 6.54], [-9.22, 4.87, 7.33], [-7.17, 2.05, 7.32], [-6.1, 0.37, 8.0], [-5.61, 3.18, 8.0], [-7.94, 1.88, 9.17], [-8.45, 4.7, 9.17], [-0.04, 3.05, 9.86], [-6.99, 0.24, 9.86], [-6.11, 4.24, 10.66], [-5.6, 1.42, 10.66], [-7.95, 0.15, 11.69], [-8.44, 2.97, 11.69], [0.0, 1.33, 12.48], [-7.02, 4.15, 12.48], [-6.1, 2.51, 13.26], [-5.61, 5.33, 13.26], [-7.95, 4.04, 14.29], [-8.44, 1.23, 14.29], [0.0, 5.22, 15.08], [-7.02, 2.41, 15.08], [-6.1, 0.77, 15.87], [-5.61, 3.59, 15.87], [-7.95, 2.3, 16.9], [-8.44, 5.12, 16.9], [0.0, 3.48, 17.68], [-7.02, 0.67, 17.68], [-6.1, 4.66, 18.47], [-5.61, 1.84, 18.47], [-7.9, 0.58, 19.55], [-8.48, 3.4, 19.55], [-0.03, 1.73, 20.27], [-6.97, 4.52, 20.26], [-6.19, 2.86, 21.12], [-5.52, 0.04, 21.08], [-7.87, 4.57, 22.13], [-8.48, 1.75, 22.14], [-9.23, 0.06, 22.9], [-7.17, 2.91, 23.0], [-6.04, 1.2, 23.49], [-5.56, 4.02, 23.43], [-4.37, 4.03, 36.66], [-2.05, 5.48, 36.65], [-4.35, 1.22, 36.64], [-2.05, 2.59, 36.65], [-2.8, 1.22, 34.52], [-5.13, 5.44, 34.48], [-2.79, 4.04, 34.48], [-5.13, 2.63, 34.48], [-5.89, 1.22, 32.23], [-3.55, 2.63, 32.23], [-5.9, 4.04, 32.23], [-3.55, 5.45, 32.23], [-4.32, 4.04, 30.04], [-1.97, 5.44, 29.99], [-4.32, 1.22, 30.01], [-1.97, 2.63, 30.0], [-2.76, 1.23, 27.69], [-5.1, 5.44, 27.76], [-2.75, 4.03, 27.77], [-5.1, 2.63, 27.77], [-5.85, 1.23, 25.54], [-3.47, 2.61, 25.56], [-1.13, 1.21, 25.6], [-3.5, 5.5, 25.57], [-9.05, 1.22, 36.66], [-6.74, 2.66, 36.65], [-9.03, 4.04, 36.64], [-6.73, 5.4, 36.65], [-7.48, 4.04, 34.52], [-0.45, 2.62, 34.48], [-7.47, 1.22, 34.48], [-0.45, 5.45, 34.48], [-1.21, 4.04, 32.23], [-8.24, 5.45, 32.23], [-1.21, 1.22, 32.23], [-8.24, 2.63, 32.23], [-9.0, 1.22, 30.04], [-6.66, 2.62, 30.0], [-9.0, 4.04, 30.01], [-6.66, 5.45, 29.99], [-7.43, 4.03, 27.69], [-0.42, 2.63, 27.76], [-7.43, 1.22, 27.76], [-0.41, 5.45, 27.75], [-1.16, 4.04, 25.54], [-8.16, 5.41, 25.57], [-5.79, 4.04, 25.6], [-8.15, 2.66, 25.56]], "relaxed_positions_A": [[-3.29, 3.61, 6.54], [-3.74, 0.8, 6.54], [-4.54, 4.87, 7.33], [-2.49, 2.05, 7.32], [-1.41, 0.37, 8.0], [-0.93, 3.18, 8.0], [-3.26, 1.88, 9.17], [-3.77, 4.7, 9.17], [-4.72, 3.05, 9.86], [-2.31, 0.24, 9.86], [-1.42, 4.24, 10.66], [-0.92, 1.42, 10.66], [-3.26, 0.15, 11.69], [-3.76, 2.97, 11.69], [-4.68, 1.33, 12.48], [-2.34, 4.15, 12.48], [-1.42, 2.51, 13.26], [-0.92, 5.33, 13.26], [-3.26, 4.04, 14.29], [-3.76, 1.23, 14.29], [-4.68, 5.22, 15.08], [-2.34, 2.41, 15.08], [-1.42, 0.77, 15.87], [-0.92, 3.59, 15.87], [-3.26, 2.3, 16.9], [-3.76, 5.12, 16.9], [-4.68, 3.48, 17.68], [-2.34, 0.67, 17.68], [-1.42, 4.66, 18.47], [-0.92, 1.84, 18.47], [-3.26, 0.55, 19.5], [-3.78, 3.38, 19.51], [-4.74, 1.74, 20.28], [-2.31, 4.51, 20.27], [-1.45, 2.89, 21.12], [-0.87, 0.09, 21.01], [-3.2, 4.45, 22.11], [-3.74, 1.63, 22.04], [-4.52, 0.01, 22.88], [-2.56, 2.8, 23.06], [-1.29, 1.25, 23.47], [-0.96, 4.11, 23.49], [-7.97, 3.61, 6.54], [-8.43, 0.8, 6.54], [-9.22, 4.87, 7.33], [-7.17, 2.05, 7.32], [-6.1, 0.37, 8.0], [-5.61, 3.18, 8.0], [-7.94, 1.88, 9.17], [-8.45, 4.7, 9.17], [-0.04, 3.05, 9.86], [-6.99, 0.24, 9.86], [-6.11, 4.24, 10.66], [-5.6, 1.42, 10.66], [-7.95, 0.15, 11.69], [-8.44, 2.97, 11.69], [0.0, 1.33, 12.48], [-7.02, 4.15, 12.48], [-6.1, 2.51, 13.26], [-5.61, 5.33, 13.26], [-7.95, 4.04, 14.29], [-8.44, 1.23, 14.29], [0.0, 5.22, 15.08], [-7.02, 2.41, 15.08], [-6.1, 0.77, 15.87], [-5.61, 3.59, 15.87], [-7.95, 2.3, 16.9], [-8.44, 5.12, 16.9], [0.0, 3.48, 17.68], [-7.02, 0.67, 17.68], [-6.1, 4.66, 18.47], [-5.61, 1.84, 18.47], [-7.92, 0.57, 19.52], [-8.45, 3.4, 19.5], [-0.01, 1.77, 20.27], [-6.96, 4.52, 20.28], [-6.16, 2.88, 21.12], [-5.53, 0.06, 21.07], [-7.92, 4.52, 22.08], [-8.4, 1.71, 22.09], [-9.26, 0.06, 22.78], [-7.25, 2.94, 23.12], [-6.02, 1.22, 23.5], [-5.59, 4.06, 23.45], [-4.34, 4.08, 36.7], [-2.03, 5.52, 36.69], [-4.32, 1.26, 36.68], [-2.02, 2.63, 36.69], [-2.77, 1.26, 34.56], [-5.11, 5.48, 34.52], [-2.76, 4.08, 34.52], [-5.1, 2.68, 34.52], [-5.87, 1.26, 32.27], [-3.53, 2.67, 32.27], [-5.87, 4.08, 32.27], [-3.53, 5.49, 32.27], [-4.29, 4.09, 30.06], [-1.94, 5.49, 30.02], [-4.29, 1.27, 30.04], [-1.95, 2.68, 30.03], [-2.7, 1.28, 27.73], [-5.06, 5.52, 27.77], [-2.72, 4.07, 27.8], [-5.06, 2.65, 27.8], [-5.83, 1.29, 25.55], [-3.44, 2.65, 25.59], [-1.1, 1.25, 25.64], [-3.48, 5.55, 25.61], [-9.02, 1.26, 36.7], [-6.71, 2.71, 36.69], [-9.0, 4.08, 36.68], [-6.71, 5.45, 36.69], [-7.46, 4.08, 34.56], [-0.42, 2.67, 34.52], [-7.45, 1.26, 34.52], [-0.42, 5.49, 34.52], [-1.19, 4.08, 32.27], [-8.21, 5.49, 32.27], [-1.19, 1.26, 32.27], [-8.21, 2.67, 32.27], [-8.98, 1.26, 30.06], [-6.63, 2.67, 30.03], [-8.97, 4.08, 30.04], [-6.63, 5.5, 30.02], [-7.38, 4.07, 27.74], [-0.39, 2.7, 27.79], [-7.4, 1.28, 27.79], [-0.38, 5.47, 27.77], [-1.13, 4.07, 25.55], [-8.14, 5.44, 25.62], [-5.76, 4.1, 25.64], [-8.13, 2.73, 25.61]], "largest_force_eV_per_A": 0.05}, "run_times": ["structure search with the learned potential PET-MAD and D3 (132 atoms): 471 s on 16 vCPUs (AMD EPYC).", "r²SCAN+rVV10 potentials and edges of a bulk crystal in our DFT code (6 atoms): 5 s on 16 vCPUs (AMD EPYC).", "HSE06 band edges of a bulk crystal in our DFT code (6 atoms): 7 s on 16 vCPUs (AMD EPYC).", "r²SCAN+rVV10 relaxation of a slab in our DFT code, 3 runs (48 to 132 atoms): 50 to 506 s each on 16 vCPUs (Intel Xeon).", "r²SCAN+rVV10 single point of a slab in our DFT code, 3 runs (48 to 132 atoms): 77 to 356 s each on 16 vCPUs (Intel Xeon)."]}